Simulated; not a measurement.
{"formula": "MnPd3Au2", "space_group": "Cmmm", "property": "magnetocrystalline anisotropy and orbital moments", "method": {"name": "r²SCAN with spin–orbit coupling, in the projected form, by second variation, summed by tetrahedra", "program": "dft", "known_error": "On 20 ferromagnetic metals in our tests, given their measured structures and orders, it had the measured easy direction for 16 and the anisotropy constant within a factor of two for 10, but another order can reverse its sign. r²SCAN has no unique form for spins that can tilt. On 60 random magnets with small cells, in the DFT code but with smearing, older PAW data and coarser k-meshes, the spin–orbit part in its multicollinear form, which we trust less, differed from the projected form's by a median of 21%, and had the other sign for 6. In the projected form, second variation came within 10% of self-consistent runs for 56 of the 58 of those that had both."}, "notes": ["The anisotropy field is 2K/M, the magnetic hardness is √(K/μ₀M²), and the bound on the energy product is for a coercivity as large as that field.", "With so heavy an element, second variation can be a third off a self-consistent result.", "The anisotropy is for 0 K, and includes the dipolar energy. We haven't tested the orbital moments against measurements.", "An element's sites are numbered as they come in the structure.", "The remaining notes are on the crystal's structure and ground state.", "r²SCAN can give a metal moments that are too large, or that the real one lacks, and can choose the wrong order."], "caution": "The crystal's structure or ground state is in some doubt; see the notes after the results.", "values": {"anisotropy_constant_MJ_per_m3": 0.62, "anisotropy_energy_meV_per_magnetic_atom": 0.37, "easy_axis": "a", "hard_axis": "b", "direction_is_clear_of_the_k_point_error": true, "anisotropy_field_T": 2.6, "magnetic_hardness_parameter": 1.48, "bound_on_the_energy_product_kJ_per_m3": 71, "spin_magnetisation_T": 0.6, "orbital_moments_μB": {"spins along a": {"Mn": 0.019, "Pd1": 0.015, "Pd2": 0.008, "Au": 0.015}, "spins along c": {"Mn": 0.012, "Pd1": 0.011, "Pd2": 0.012, "Au": 0.01}}}, "structure": {"cell": {"a": 4.048, "b": 12.131, "c": 3.848}, "sites": [["Mn", "2a", 0, 0, 0], ["Pd", "2c", 0.5, 0, 0.5], ["Pd", "4j", 0, 0.164, 0.5], ["Au", "4i", 0, 0.3365, 0]], "relaxed_in": "r²SCAN", "starting_structure": "a guess, made by putting other elements into another crystal's structure, and relaxing or resizing it with learned potentials"}, "ground_state": {"method": "r²SCAN", "program": "dft", "energy_above_hull_meV_per_atom": 0, "magnetic_order": "ferromagnetic", "kind_of_order_is_decided_in_this_method": false}, "notes_on_the_results": {"notes": ["Spin–orbit coupling is added to the collinear state by second variation. In r²SCAN the spin moments within atomic spheres are Mn 4.28, Pd1 0.16, Pd2 0.13, Au 0.04 μB.", "The easiest direction is a. Spins along c cost 0.366 meV per magnetic atom more, and along b, the hardest, 0.410. The barrier between the first two is K = 0.62 MJ/m³, to within about 0.05 from the k-points and how they are summed.", "In meV per magnetic atom, the energy along c less that along a is made of +0.41 from spin–orbit coupling in second variation with smearing, −0.03 from removing the smearing and −0.01 from the dipolar fields between the atoms (without a sample's shape). Half the change in each element's spin–orbit energy is Mn −0.04, Pd +0.04, Au +0.34. That splits what two elements cause together equally between them, and would add up to the first part if second order were exact.", "Orbital moments are means over a site's atoms, projected on orthogonalised (Löwdin) atomic orbitals, in second variation, and positive where parallel to the atom's spin.", "The dipolar part is summed over the spin density of the run without spin–orbit coupling. It leaves out each atom's field on itself, taking an atom to be all the points that lie nearest to it. With touching spheres as the atoms, it would be −0.010 meV per magnetic atom, in place of −0.011.", "In its projected form, r²SCAN sees the spin density only along the direction that is being tested, so a tilt of the spins away from that direction has no exchange field.", "The finest k-mesh has 3,600 points. The directions' energies are summed on it by tetrahedra, which have no smearing but converge more slowly with the k-mesh. The density, the spin and orbital moments and the elements' shares have a Gaussian smearing of 0.1 eV. The PAW data and the cutoff, of 528 eV, are the defaults of the DFT code.", "The remaining notes are on the crystal's structure and ground state.", "The magnetic order is undecided, since the lowest states are too close to rank with confidence."]}, "run_times": {"this_property": ["r²SCAN single point (6 atoms, 450 k-points, spin-polarised): 18 s on 4 vCPUs (Intel Xeon).", "NumPy and SciPy, dipolar sum over the spin density: 2 s on 4 vCPUs (Intel Xeon).", "r²SCAN single point with force-theorem magnetic anisotropy, continued from the converged state (6 atoms, 450 k-points, 3,600-point k-mesh for the non-self-consistent bands, spin-polarised): 2.7 min on 4 vCPUs (Intel Xeon).", "Together these used 12 vCPU-minutes."]}}